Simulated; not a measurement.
{"formula": "Tl3CmCl6", "space_group": "P2_1/c", "property": "Bader charges", "method": {"name": "r²SCAN+rVV10, with Bader's analysis of the density", "program": "our DFT code", "known_error": "In our tests on over 100 crystals, our DFT code's and VASP's mean charges of an element differed by 0.01 e in the median, and by about 0.3 e at most, in perchlorates, where our DFT code's match a calculation with all the electrons."}, "notes": ["A Bader charge is not an oxidation state: in a salt it's usually smaller, and in an alloy it also counts how the atoms share the space.", "Our own script averages the atoms' charges, and gives any maximum of the density on a bond between two like atoms of a non-metal or metalloid to those atoms.", "The values leave out spin–orbit coupling.", "The remaining notes are on the crystal's structure and ground state.", "Nearly all the compounds of Cm from which the hull is built are copies of like elements' compounds, so a missing competing phase is likelier than usual.", "Without spin–orbit coupling, the gap in r²SCAN+rVV10 of a halide of Tl or Pb is typically about 10% too narrow.", "With spin–orbit coupling a gap in r²SCAN+rVV10 is usually too narrow, so it needn't be nearer the real one than the gap without.", "r²SCAN+rVV10 can choose the wrong magnetic order, or give one to a crystal that really has none."], "caution": "The crystal's structure or ground state is in some doubt; see the notes after the results.", "values": {"mean_charges_e": {"Tl": 0.76, "Cm": 2.05, "Cl": -0.72}, "mean_basin_volumes_Å3": {"Tl": 31.3, "Cm": 19.0, "Cl": 32.8}}, "structure": {"cell": {"a": 7.169, "b": 8.299, "c": 12.126, "beta": 120.24}, "sites": [["Tl", "2a", 0, 0, 0], ["Tl", "4e", 0.1983, 0.0904, 0.7436], ["Cm", "2d", 0.5, 0, 0.5], ["Cl", "4e", 0.137, 0.1578, 0.4541], ["Cl", "4e", 0.2757, 0.721, 0.4215], ["Cl", "4e", 0.4164, 0.067, 0.2612]], "relaxed_in": "r²SCAN+rVV10", "starting_structure": "a guess, made by putting other elements into another crystal's structure, with its cell estimated from like compounds, by learned potentials and a fit to DFT's volumes"}, "ground_state": {"method": "r²SCAN+rVV10", "program": "our DFT code", "energy_above_hull_meV_per_atom": 49, "magnetic_order": "ferromagnetic", "kind_of_order_is_decided_in_this_method": false}, "notes_on_the_results": {"notes": ["The remaining notes are on the crystal's structure and ground state.", "The magnetic order is undecided, since the lowest states are too close to rank with confidence. The spins lie 7.2 Å or more apart and hardly couple, so they would be paramagnetic at all but the lowest temperatures.", "The gap depends on the order: in r²SCAN+rVV10 and on the same k-points, another state, with opposed spins and no net moment, has a gap that is 0.05 eV wider."]}, "run_times": {"this_property": ["Our DFT code, r²SCAN+rVV10 single point with Bader charges (20 atoms, 72 k-points, spin-polarised): 85 s on 16 vCPUs (Intel Xeon)."]}}